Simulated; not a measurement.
{"series": "Adsorption of HNMe2 on H-ended Si, beyond DFT", "what_changes": "the face", "about": "These values are gathered from the members' own records, and the series may have further members that aren't given here. A pair of members is compared in the methods that have both. The methods disagree on it if two put it in opposite orders, each by more than any stated margin, and it's otherwise too close to tell if one is within that margin. Signs are counted likewise. A percentage is null where the mean size is within the margin. Agreement between methods doesn't show that they're right.", "quantities": [{"quantity": "adsorption energy, in eV", "methods_and_checks": ["Plane-wave PAW DFT, with one adsorbate in a periodic slab's cell. A learned potential proposed the poses, r²SCAN+rVV10 relaxed the best, and the other functionals took its lowest structure, which they relaxed again on metals and left as it was elsewhere, so another form may be lower in them. Each value is for the lowest structure found in which the adsorbate stays whole, counted from the clean slab and the free adsorbate, and is negative for binding. A member that reacted in every start, or in effect in its lowest structure, is missing. Reactions weren't searched for and no barrier was calculated, so a member with no remark on a lower product may be only metastable too. Members can also differ in their cell, as each one's coverage shows, and unlike surfaces in their slab's thickness and in how fully they're ended. The methods beyond DFT are single points on r²SCAN+rVV10's structures. The RPA takes the whole slab and PBEsol's orbitals, and rSE adds renormalised single excitations. A CCSD(T)-corrected value is RPA+rSE's on the slab, or failing that r²SCAN+rVV10's, plus CCSD(T)'s difference from it on a capped cluster."], "members": [{"member": "Si(100)-(2×1), with one H on each dimer atom", "note": "0.8 per nm²; no bond to the surface; in r²SCAN+rVV10 its class is unchecked against measurements; in CCSD(T) its class is unchecked against measurements", "CCSD(T)-corrected": -0.31, "RPA+rSE": -0.33, "RPA": -0.22, "r²SCAN+rVV10": -0.31, "rev-vdW-DF2": -0.3, "RPBE-D3": -0.29, "HSE06-D3": -0.34, "ωB97M-V": -0.37}, {"member": "Si(111), with one H on each top Si atom", "note": "0.9 per nm²; no bond to the surface; in r²SCAN+rVV10 its class is unchecked against measurements; in CCSD(T) its class is unchecked against measurements", "CCSD(T)-corrected": -0.27, "RPA+rSE": -0.28, "RPA": -0.19, "r²SCAN+rVV10": -0.27, "rev-vdW-DF2": -0.27, "RPBE-D3": -0.25, "HSE06-D3": -0.31, "ωB97M-V": -0.33}], "agreement": {"margin": 0.05, "all methods": {"on_each_member's_sign": {"agree": 2, "disagree": 0}, "on_each_pair's_order": {"agree": 0, "disagree": 0, "too_close_to_tell": 1}}, "RPA+rSE against CCSD(T)-corrected": {"on_each_member's_sign": {"agree": 2, "disagree": 0}, "on_each_pair's_order": {"agree": 0, "disagree": 0, "too_close_to_tell": 1}, "mean_difference": -0.015, "mean_absolute_difference_as_percent_of_the_mean_size": 5.2, "mean_absolute_difference_in_changes_between_members_as_percent_of_their_mean_size": null}, "RPA against CCSD(T)-corrected": {"on_each_member's_sign": {"agree": 2, "disagree": 0}, "on_each_pair's_order": {"agree": 0, "disagree": 0, "too_close_to_tell": 1}, "mean_difference": 0.085, "mean_absolute_difference_as_percent_of_the_mean_size": 29.3, "mean_absolute_difference_in_changes_between_members_as_percent_of_their_mean_size": null}, "r²SCAN+rVV10 against CCSD(T)-corrected": {"on_each_member's_sign": {"agree": 2, "disagree": 0}, "on_each_pair's_order": {"agree": 0, "disagree": 0, "too_close_to_tell": 1}, "mean_difference": 0.0, "mean_absolute_difference_as_percent_of_the_mean_size": 0.0, "mean_absolute_difference_in_changes_between_members_as_percent_of_their_mean_size": null}, "rev-vdW-DF2 against CCSD(T)-corrected": {"on_each_member's_sign": {"agree": 2, "disagree": 0}, "on_each_pair's_order": {"agree": 0, "disagree": 0, "too_close_to_tell": 1}, "mean_difference": 0.005, "mean_absolute_difference_as_percent_of_the_mean_size": 1.7, "mean_absolute_difference_in_changes_between_members_as_percent_of_their_mean_size": null}, "RPBE-D3 against CCSD(T)-corrected": {"on_each_member's_sign": {"agree": 2, "disagree": 0}, "on_each_pair's_order": {"agree": 0, "disagree": 0, "too_close_to_tell": 1}, "mean_difference": 0.02, "mean_absolute_difference_as_percent_of_the_mean_size": 6.9, "mean_absolute_difference_in_changes_between_members_as_percent_of_their_mean_size": null}, "HSE06-D3 against CCSD(T)-corrected": {"on_each_member's_sign": {"agree": 2, "disagree": 0}, "on_each_pair's_order": {"agree": 0, "disagree": 0, "too_close_to_tell": 1}, "mean_difference": -0.035, "mean_absolute_difference_as_percent_of_the_mean_size": 12.1, "mean_absolute_difference_in_changes_between_members_as_percent_of_their_mean_size": null}, "ωB97M-V against CCSD(T)-corrected": {"on_each_member's_sign": {"agree": 2, "disagree": 0}, "on_each_pair's_order": {"agree": 0, "disagree": 0, "too_close_to_tell": 1}, "mean_difference": -0.06, "mean_absolute_difference_as_percent_of_the_mean_size": 20.7, "mean_absolute_difference_in_changes_between_members_as_percent_of_their_mean_size": null}}}]}